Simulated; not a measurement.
{"formula": "HfRuSn", "space_group": "Pnma", "property": "orbital make-up of the electronic states", "method": {"name": "r²SCAN, with Löwdin's projections of the states", "program": "our DFT code", "known_error": "In our tests on 61 crystals, our DFT code and VASP agreed within 0.05 eV on a centre and 1 point on a share nine times in ten, but another choice of orbitals often changes a share by 10 to 60% of itself, and typically moves a centre by 0.1 eV, or by 0.3 for an early metal's d and 0.7 for a metal's p."}, "notes": ["Our DFT code projects the states on free atoms' orbitals, made orthogonal by Löwdin's method, and our own script averages over energy, so counts and shares are approximate.", "A shell's centre is the mean energy of the middle 80% of its filled states, over all its element's atoms, and its marks are the means around their 10% and 90% points. Its count includes its share of the bonds, so a formally empty shell has one too.", "Energies are from the Fermi level, and states are counted down to −12 eV, or −17 for Hf 5d, Sn 5s and Sn 5p. A shell may have gaps between its marks, so its centre is a mean and needn't be a level. Weight in a distant band can pull a mark far out, and the centre too.", "Densities of states are of both spins, and are converged to about 5%, except beside narrow peaks and in dips. Those at the Fermi level are averaged over about 0.1 eV, so beside a steep edge they take in its tail.", "The rest of the states lies in shells that aren't named, such as most elements' outer s, or in no orbital, as between the atoms. Most metals' empty p shells aren't projected on, so their neighbours' counts and shares take in part of that weight.", "These states are calculated without spin–orbit coupling, which would split Hf 5d and Sn 5p."], "caution": "The crystal's structure or ground state is in some doubt; see the notes after the results.", "values": {"filled_shells": {"Hf 5d": {"electrons_per_atom": 2.9, "centre_eV": -2.59, "lower_mark_eV": -6.3, "upper_mark_eV": -0.8}, "Ru 4d": {"electrons_per_atom": 7.5, "centre_eV": -2.52, "lower_mark_eV": -4.5, "upper_mark_eV": -1.0}, "Sn 5s": {"electrons_per_atom": 1.3, "centre_eV": -8.51, "lower_mark_eV": -9.6, "upper_mark_eV": -4.7}, "Sn 5p": {"electrons_per_atom": 2.9, "centre_eV": -3.55, "lower_mark_eV": -5.5, "upper_mark_eV": -1.1}}, "states_at_the_fermi_level_per_eV_per_atom": 0.19, "mean_states_per_eV_per_atom_in_ranges_from_the_fermi_level": {"−1.5 to 0 eV": 0.65, "−0.3 to 0 eV": 0.12, "0 to 0.3 eV": 0.44, "0 to 1.5 eV": 0.61}, "shares_at_the_fermi_level_percent": {"Hf 5d": 44, "Ru 4d": 39, "Sn 5p": 10, "Sn 5s": 1, "the rest": 5}, "states_at_the_fermi_level_per_eV_per_atom_of_its_element": {"Hf 5d": 0.25, "Ru 4d": 0.22, "Sn 5s": 0.008, "Sn 5p": 0.058}}, "structure": {"cell": {"a": 6.685, "b": 4.535, "c": 7.573}, "sites": [["Hf", "4c", -0.0099, 0.25, 0.2325], ["Ru", "4c", 0.1514, 0.25, 0.5578], ["Sn", "4c", 0.2531, 0.25, 0.9002]], "relaxed_in": "r²SCAN", "starting_structure": "a guess, made by putting other elements into a known structure and scaling its cell"}, "ground_state": {"method": "r²SCAN", "program": "our DFT code", "energy_above_hull_meV_per_atom": 137, "magnetic_order": "none"}, "notes_on_the_results": {"notes": ["Within 1.5 eV of the Fermi level the density of states, per eV and atom and averaged over about 0.1 eV, is highest (1.15) at −1.05 eV. Within 1.5 eV of the Fermi level it is lowest (0.10) at −0.10 eV.", "The remaining notes are on the crystal's structure and ground state.", "The crystal's relaxation moved far from the starting structure."]}, "run_times": {"this_property": ["Our DFT code, r²SCAN single point with density of states (12 atoms, 240 k-points, 1,350-point k-mesh for the density of states): 67 s on 16 vCPUs (Intel Xeon)."]}}